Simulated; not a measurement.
{"material": "I-42d CuAlTe₂(110) on P2₁3 RuSi(110)", "family": "junctions of semiconductors and insulators", "design": {"substrate": "RuSi", "film": "CuAlTe2", "fit": 1}, "method": "One abrupt interface between two stoichiometric slabs in vacuum, at 0 K, with the film strained to the substrate. Indices are on the axes of each space group's standard setting. Each crystal was relaxed beforehand in r²SCAN+rVV10 in VASP. The learned potential PET-MAD ranked its faces and endings, and with D3 chose the arrangement, and but for magnetic metals and some other magnets set the film's thinning and inner displacements and each slab's far face, which DFT holds as they are. r²SCAN+rVV10 in our DFT code (PAW, 480 eV, dipole correction) relaxed up to 6 Å on each side of the interface, and the same atoms of each slab alone, for up to three pairs of endings. The values are those of the pair with the highest work of separation less the cost of its two cuts, which is the potential's less what the bare slabs gain in DFT. Band edges are those of the unstrained bulk crystals in HSE06, plus any spin–orbit shift from r²SCAN in VASP, lined up by the atoms' potentials in each slab's middle, and followed to the interface along any field there.", "check_against_measurements": {"summary": "The valence offsets were compared with published measurements on 103 pairs, whatever face was measured, and the conduction offsets on 40, many of them derived from measured gaps. They were 0.91 and 0.93 eV off (root mean square). Half of the valence offsets were within 0.38 eV, but 19 missed by over 1 eV, and the worst by 3.9 eV. Sorted afterwards, those with a face that is said to be made neutral by a partly filled plane, or with a warning of a field, did no better than predicting no change, and those with a gap of over 6 eV were about 1.2 eV off. The work and the dipole are unchecked. About a fifth of the library was added after this comparison: most of its magnets, ordered alloys and semimetals, every crystal of over 24 atoms, and those with Pr, Nd or a noble gas.", "properties": {"valence offset": {"bar": "missed, with a mean error in a change of 0.92 eV, against a bar of 0.35 and 1.76 for predicting no change", "least_change_taken_as_resolved": "0.95 eV"}, "conduction offset": {"bar": "missed, with a mean error in a change of 0.70 eV, against a bar of 0.35 and 1.42 for predicting no change", "least_change_taken_as_resolved": "0.95 eV"}}}, "known_limit": "Our DFT code often warns that a k-mesh, which is shifted off Γ, lacks the crystal's symmetry. For 107 bulk crystals with that warning, the HSE06 gaps were within 0.1 eV of VASP's. Its effect on the slabs is untested.", "warnings": ["Nothing tests how far the two crystals would react in time, or whether this interface could be grown. Other faces, endings or oxygen contents can give very different values."], "caution": "Some of these results are doubtful; see the notes after them.", "substrate": {"formula": "RuSi", "space_group": "P2_13", "lattice_lengths_A": [4.701, 4.701, 4.701], "face": "(110)", "cells_in_the_ending": 1, "outer_planes_before_relaxing": "Si, RuSi at 0.6 Å, Ru₂ at 1.4 Å, RuSi at 2.2 Å", "on_the_relaxed_bare_face": "each element's outermost atom lies at a depth of 0.0 Å for Si and 0.5 Å for Ru", "hse06_gap_eV": 0.7, "r2scan_rvv10_gap_without_spin_orbit_coupling_eV": 0.3, "spin_orbit_coupling_included": true, "bare_ionisation_energy_eV": 5.49, "bare_electron_affinity_eV": 4.79}, "film": {"formula": "CuAlTe2", "space_group": "I-42d", "lattice_lengths_A": [6.017, 6.017, 11.96], "face": "(110)", "cells_in_the_ending": 1, "outer_planes_before_relaxing": "CuAlTe₂, CuAlTe₂ at 2.2 Å", "on_the_relaxed_bare_face": "each element's outermost atom lies at a depth of 0.0 Å for Te, 1.2 Å for Cu and 1.2 Å for Al", "note": "The lattice lengths are the unstrained crystal's, and the bare levels the strained film's.", "hse06_gap_eV": 2.11, "r2scan_rvv10_gap_without_spin_orbit_coupling_eV": 1.69, "spin_orbit_coupling_included": true, "bare_ionisation_energy_eV": 5.23, "bare_electron_affinity_eV": 3.12}, "fit": "2 cells of CuAlTe₂(110) on 3 of RuSi(110), with [1-10] along [1-11], in 93.8 Å² and 240 atoms; the film is strained by −3.7% and −4.3% in the plane and +3.5% along its normal", "values": {"valence_offset_eV": -0.5, "conduction_offset_eV": 0.91, "work_of_separation_J_per_m2": 1.57, "shortest_distance_across_A": 2.26, "interface_dipole_eV": -0.76, "alignment": "straddling (type I), with the lower conduction edge in RuSi and the higher valence edge in RuSi"}, "standard_errors": {}, "definitions": {"valence_offset_eV": "The film's valence edge less the substrate's.", "conduction_offset_eV": "The film's conduction edge less the substrate's.", "work_of_separation_J_per_m2": "The energy to part the interface into two relaxed slabs, with the film still strained.", "shortest_distance_across_A": "The shortest distance between an atom of the substrate and one of the film.", "interface_dipole_eV": "How far joining raises the film's levels against the substrate's, from where a common vacuum level puts them."}, "search": ["the learned potential PET-MAD, with D3's dispersion, relaxed 32 placings, and has a work of separation of 1.63 J/m² for this one", "RuSi ends, before relaxing and in one cell of its face, in Si, RuSi at 0.6 Å, Ru₂ at 1.4 Å, RuSi at 2.2 Å", "CuAlTe₂ ends, before relaxing and in one cell of its face, in CuAlTe₂, CuAlTe₂ at 2.2 Å"], "other_endings": [], "bonding": "shortest distance across 2.26 Å (Cu–Si, the film's atom first); contacts within 1.17 times their covalent radii and 0.7 Å of both atoms' shortest: Cu–Si 3.2 per nm² at 2.26–2.76 Å, Te–Si 3.2 per nm² at 2.46–2.89 Å, Al–Ru 4.3 per nm² at 2.49–2.60 Å, Al–Si 2.1 per nm² at 2.59–2.66 Å, Cu–Ru 5.3 per nm² at 2.62–2.79 Å, Te–Ru 5.3 per nm² at 2.66–2.78 Å", "structure": {"cell_A": [[4.701, 6.648, 0.0], [-9.402, 6.648, 0.0], [0.0, 0.0, 56.0]], "symbols": "Si Ru Si Ru Ru Ru Si Si Si Ru Si Ru Ru Ru Si Si Si Ru Si Ru Ru Ru Si Si Si Ru Si Ru Ru Ru Si Si Si Ru Si Ru Ru Ru Si Si Si Ru Si Ru Ru Ru Si Si Si Ru Si Ru Ru Ru Si Si Si Ru Si Ru Ru Ru Si Si Si Ru Si Ru Ru Ru Si Si Si Ru Si Ru Ru Ru Si Si Si Ru Si Ru Ru Ru Si Si Si Ru Si Ru Ru Ru Si Si Si Ru Si Ru Ru Ru Si Si Si Ru Si Ru Ru Ru Si Si Si Ru Si Ru Ru Ru Si Si Si Ru Si Ru Ru Ru Si Si Si Ru Si Ru Ru Ru Si Si Si Ru Si Ru Ru Ru Si Si Si Ru Si Ru Ru Ru Si Si Si Ru Si Ru Ru Ru Si Si Si Ru Si Ru Ru Ru Si Si Te Cu Al Te Te Cu Al Te Te Cu Al Te Te Cu Al Te Te Cu Al Te Te Cu Al Te Te Cu Al Te Te Cu Al Te Te Cu Al Te Te Cu Al Te Te Cu Al Te Te Cu Al Te Te Cu Al Te Te Cu Al Te Te Cu Al Te Te Cu Al Te Te Cu Al Te Te Cu Al Te", "substrate_atoms": 168, "positions_from_the_learned_potential_A": [[-1.86, 9.88, 7.0], [-4.18, 9.28, 7.52], [-2.81, 7.29, 7.67], [-5.18, 6.75, 8.27], [-2.8, 11.65, 8.4], [-1.78, 9.07, 9.21], [-5.09, 4.45, 8.94], [-4.26, 8.38, 9.74], [-6.61, 6.61, 10.19], [-4.16, 12.5, 10.78], [-2.75, 10.6, 10.78], [-0.56, 9.98, 11.59], [-2.9, 8.31, 11.67], [-6.49, 5.78, 12.44], [-0.41, 7.73, 12.44], [-4.29, 11.63, 13.03], [-1.94, 9.97, 13.52], [-4.14, 9.17, 14.1], [-2.76, 7.23, 14.1], [-0.56, 6.65, 14.9], [-2.92, 11.63, 14.97], [-1.79, 9.11, 15.77], [-5.11, 4.4, 15.77], [-4.29, 8.31, 16.35], [-1.94, 6.65, 16.84], [-4.14, 12.5, 17.43], [-2.76, 10.56, 17.43], [-0.56, 9.97, 18.23], [-2.92, 8.31, 18.29], [-6.49, 5.78, 19.09], [-0.41, 7.73, 19.09], [-4.29, 11.63, 19.67], [-1.94, 9.97, 20.17], [-4.14, 9.17, 20.75], [-2.76, 7.23, 20.75], [-0.56, 6.65, 21.55], [-2.92, 11.63, 21.62], [-1.79, 9.11, 22.41], [-5.11, 4.4, 22.41], [-4.29, 8.31, 23.0], [-1.94, 6.65, 23.49], [-4.14, 12.5, 24.08], [-2.76, 10.56, 24.08], [-0.55, 9.97, 24.86], [-2.9, 8.31, 24.94], [-6.52, 5.73, 25.68], [-0.4, 7.71, 25.76], [-4.23, 11.67, 26.29], [-1.9, 9.92, 26.82], [-4.11, 9.21, 27.36], [-2.73, 7.22, 27.47], [-0.46, 6.66, 28.13], [-2.88, 11.59, 28.28], [-1.8, 9.04, 29.13], [-5.21, 4.44, 28.8], [-4.22, 8.05, 29.54], [-6.56, 9.88, 7.0], [0.52, 2.63, 7.52], [-7.51, 7.29, 7.67], [4.22, 6.75, 8.27], [1.9, 5.0, 8.4], [-6.48, 9.07, 9.21], [-5.09, 11.1, 8.94], [0.44, 1.73, 9.74], [2.79, 6.61, 10.19], [0.54, 5.86, 10.78], [1.96, 3.95, 10.78], [-5.26, 9.98, 11.59], [-7.6, 8.31, 11.67], [2.92, 5.78, 12.44], [-5.11, 7.73, 12.44], [0.41, 4.99, 13.03], [-6.64, 9.97, 13.52], [0.56, 2.53, 14.1], [-7.46, 7.23, 14.1], [-5.27, 6.65, 14.9], [1.79, 4.99, 14.97], [-6.49, 9.11, 15.77], [-5.11, 11.05, 15.77], [0.41, 1.66, 16.35], [-6.64, 6.65, 16.84], [0.56, 5.85, 17.43], [1.94, 3.91, 17.43], [-5.27, 9.97, 18.23], [-7.62, 8.31, 18.29], [2.92, 5.78, 19.09], [-5.11, 7.73, 19.09], [0.41, 4.99, 19.67], [-6.64, 9.97, 20.17], [0.56, 2.53, 20.75], [-7.46, 7.23, 20.75], [-5.27, 6.65, 21.55], [1.79, 4.99, 21.62], [-6.49, 9.11, 22.41], [-5.11, 11.05, 22.41], [0.41, 1.66, 23.0], [-6.64, 6.65, 23.49], [0.56, 5.85, 24.08], [1.94, 3.91, 24.08], [-5.25, 9.96, 24.86], [-7.62, 8.3, 24.94], [2.92, 5.76, 25.74], [-5.1, 7.69, 25.73], [0.44, 5.04, 26.33], [-6.63, 9.92, 26.78], [0.57, 2.58, 27.36], [-7.51, 7.2, 27.38], [-5.28, 6.69, 28.02], [1.85, 4.92, 28.28], [-6.37, 9.1, 29.12], [-5.19, 11.1, 28.62], [0.77, 1.77, 29.51], [-1.86, 3.23, 7.0], [0.52, 9.28, 7.52], [1.89, 7.29, 7.67], [-0.48, 6.75, 8.27], [-2.8, 5.0, 8.4], [-1.78, 2.42, 9.21], [-0.39, 4.45, 8.94], [0.44, 8.38, 9.74], [-1.91, 6.61, 10.19], [-4.16, 5.86, 10.78], [-2.75, 3.95, 10.78], [-0.56, 3.34, 11.59], [1.8, 8.31, 11.67], [-1.79, 5.78, 12.44], [-0.41, 1.08, 12.44], [-4.29, 4.99, 13.03], [-1.94, 3.32, 13.52], [0.56, 9.17, 14.1], [1.94, 7.23, 14.1], [4.14, 6.65, 14.9], [-2.92, 4.99, 14.97], [-1.79, 2.46, 15.77], [-0.41, 4.4, 15.77], [0.41, 8.31, 16.35], [2.76, 6.65, 16.84], [-4.14, 5.85, 17.43], [-2.76, 3.91, 17.43], [-0.56, 3.32, 18.23], [1.79, 8.31, 18.29], [-1.79, 5.78, 19.09], [-0.41, 1.08, 19.09], [-4.29, 4.99, 19.67], [-1.94, 3.32, 20.17], [0.56, 9.17, 20.75], [1.94, 7.23, 20.75], [4.14, 6.65, 21.55], [-2.92, 4.99, 21.62], [-1.79, 2.46, 22.41], [-0.41, 4.4, 22.41], [0.41, 8.31, 23.0], [2.76, 6.65, 23.49], [-4.14, 5.85, 24.08], [-2.76, 3.91, 24.08], [-0.56, 3.34, 24.87], [1.79, 8.31, 24.94], [-1.81, 5.77, 25.74], [-0.43, 1.08, 25.73], [-4.24, 5.05, 26.35], [-1.93, 3.4, 26.82], [0.59, 9.28, 27.36], [1.93, 7.2, 27.39], [4.16, 6.71, 28.16], [-2.9, 5.01, 28.43], [-1.76, 2.4, 29.09], [-0.45, 4.41, 28.86], [0.74, 8.19, 29.41], [3.87, 6.81, 48.58], [-1.02, 7.87, 47.78], [-5.97, 11.05, 47.76], [1.53, 3.38, 49.0], [0.52, 6.64, 46.26], [0.92, 4.08, 46.6], [2.93, 7.61, 46.31], [-4.05, 10.18, 46.24], [1.73, 3.42, 44.18], [-5.26, 10.84, 44.1], [-0.59, 7.49, 44.08], [4.01, 6.72, 44.08], [-4.19, 10.02, 41.94], [2.97, 7.51, 41.91], [0.61, 4.19, 41.91], [0.56, 6.77, 41.88], [4.09, 6.77, 39.74], [-0.55, 7.51, 39.71], [-5.27, 10.84, 39.71], [1.69, 3.37, 39.67], [0.51, 6.7, 37.54], [0.62, 4.18, 37.5], [2.96, 7.52, 37.51], [-4.14, 10.09, 37.47], [1.77, 3.44, 35.33], [-5.21, 10.79, 35.27], [-0.58, 7.52, 35.31], [4.09, 6.66, 35.31], [-4.32, 10.07, 32.92], [2.92, 7.53, 33.26], [0.59, 4.08, 33.09], [0.56, 6.68, 33.1], [3.84, 7.17, 30.83], [-6.94, 6.7, 30.12], [-3.51, 10.38, 30.36], [2.04, 4.12, 30.91], [-3.18, 6.81, 48.58], [-8.07, 7.87, 47.78], [-3.62, 4.41, 47.76], [-0.82, 10.03, 49.0], [-6.53, 6.64, 46.26], [-1.43, 10.72, 46.6], [-4.12, 7.61, 46.31], [-1.7, 3.54, 46.24], [-0.62, 10.07, 44.18], [-2.91, 4.19, 44.1], [-7.64, 7.49, 44.08], [-3.05, 6.72, 44.08], [-1.84, 3.37, 41.94], [-4.08, 7.51, 41.91], [-1.74, 10.84, 41.91], [-6.49, 6.77, 41.88], [-2.96, 6.77, 39.74], [-7.6, 7.51, 39.71], [-2.92, 4.19, 39.71], [-0.66, 10.02, 39.67], [-6.54, 6.7, 37.54], [-1.73, 10.83, 37.5], [-4.1, 7.52, 37.51], [-1.79, 3.44, 37.47], [-0.59, 10.1, 35.4], [-2.9, 4.24, 35.35], [-7.58, 7.52, 35.27], [-3.04, 6.75, 35.27], [-1.85, 3.38, 33.24], [-4.22, 7.54, 33.18], [-1.97, 10.95, 33.38], [-6.65, 6.83, 32.9], [-3.0, 6.39, 31.19], [-0.66, 7.13, 30.81], [-2.79, 3.77, 30.76], [-0.62, 9.82, 31.45]], "relaxed_positions_A": [[-1.86, 9.88, 7.0], [-4.18, 9.28, 7.52], [-2.81, 7.29, 7.67], [-5.18, 6.75, 8.27], [-2.8, 11.65, 8.4], [-1.78, 9.07, 9.21], [-5.09, 4.45, 8.94], [-4.26, 8.38, 9.74], [-6.61, 6.61, 10.19], [-4.16, 12.5, 10.78], [-2.75, 10.6, 10.78], [-0.56, 9.98, 11.59], [-2.9, 8.31, 11.67], [-6.49, 5.78, 12.44], [-0.41, 7.73, 12.44], [-4.29, 11.63, 13.03], [-1.94, 9.97, 13.52], [-4.14, 9.17, 14.1], [-2.76, 7.23, 14.1], [-0.56, 6.65, 14.9], [-2.92, 11.63, 14.97], [-1.79, 9.11, 15.77], [-5.11, 4.4, 15.77], [-4.29, 8.31, 16.35], [-1.94, 6.65, 16.84], [-4.14, 12.5, 17.43], [-2.76, 10.56, 17.43], [-0.56, 9.97, 18.23], [-2.92, 8.31, 18.29], [-6.49, 5.78, 19.09], [-0.41, 7.73, 19.09], [-4.29, 11.63, 19.67], [-1.94, 9.97, 20.17], [-4.14, 9.17, 20.75], [-2.76, 7.23, 20.75], [-0.56, 6.65, 21.55], [-2.92, 11.63, 21.62], [-1.79, 9.11, 22.41], [-5.11, 4.4, 22.41], [-4.29, 8.31, 23.0], [-1.94, 6.65, 23.49], [-4.14, 12.5, 24.08], [-2.76, 10.56, 24.08], [-0.56, 9.97, 24.86], [-2.9, 8.31, 24.92], [-6.52, 5.75, 25.69], [-0.4, 7.7, 25.74], [-4.25, 11.66, 26.31], [-1.9, 9.94, 26.82], [-4.12, 9.21, 27.36], [-2.73, 7.22, 27.51], [-0.5, 6.6, 28.15], [-2.9, 11.59, 28.29], [-1.78, 9.1, 29.12], [-5.17, 4.46, 28.81], [-4.19, 8.11, 29.63], [-6.56, 9.88, 7.0], [0.52, 2.63, 7.52], [-7.51, 7.29, 7.67], [4.22, 6.75, 8.27], [1.9, 5.0, 8.4], [-6.48, 9.07, 9.21], [-5.09, 11.1, 8.94], [0.44, 1.73, 9.74], [2.79, 6.61, 10.19], [0.54, 5.86, 10.78], [1.96, 3.95, 10.78], [-5.26, 9.98, 11.59], [-7.6, 8.31, 11.67], [2.92, 5.78, 12.44], [-5.11, 7.73, 12.44], [0.41, 4.99, 13.03], [-6.64, 9.97, 13.52], [0.56, 2.53, 14.1], [-7.46, 7.23, 14.1], [-5.27, 6.65, 14.9], [1.79, 4.99, 14.97], [-6.49, 9.11, 15.77], [-5.11, 11.05, 15.77], [0.41, 1.66, 16.35], [-6.64, 6.65, 16.84], [0.56, 5.85, 17.43], [1.94, 3.91, 17.43], [-5.27, 9.97, 18.23], [-7.62, 8.31, 18.29], [2.92, 5.78, 19.09], [-5.11, 7.73, 19.09], [0.41, 4.99, 19.67], [-6.64, 9.97, 20.17], [0.56, 2.53, 20.75], [-7.46, 7.23, 20.75], [-5.27, 6.65, 21.55], [1.79, 4.99, 21.62], [-6.49, 9.11, 22.41], [-5.11, 11.05, 22.41], [0.41, 1.66, 23.0], [-6.64, 6.65, 23.49], [0.56, 5.85, 24.08], [1.94, 3.91, 24.08], [-5.26, 9.96, 24.86], [-7.62, 8.3, 24.94], [2.92, 5.77, 25.73], [-5.09, 7.68, 25.75], [0.41, 5.02, 26.34], [-6.61, 9.9, 26.81], [0.58, 2.53, 27.38], [-7.48, 7.19, 27.44], [-5.23, 6.7, 28.06], [1.83, 4.89, 28.26], [-6.39, 9.09, 29.12], [-5.17, 11.08, 28.73], [0.7, 1.77, 29.59], [-1.86, 3.23, 7.0], [0.52, 9.28, 7.52], [1.89, 7.29, 7.67], [-0.48, 6.75, 8.27], [-2.8, 5.0, 8.4], [-1.78, 2.42, 9.21], [-0.39, 4.45, 8.94], [0.44, 8.38, 9.74], [-1.91, 6.61, 10.19], [-4.16, 5.86, 10.78], [-2.75, 3.95, 10.78], [-0.56, 3.34, 11.59], [1.8, 8.31, 11.67], [-1.79, 5.78, 12.44], [-0.41, 1.08, 12.44], [-4.29, 4.99, 13.03], [-1.94, 3.32, 13.52], [0.56, 9.17, 14.1], [1.94, 7.23, 14.1], [4.14, 6.65, 14.9], [-2.92, 4.99, 14.97], [-1.79, 2.46, 15.77], [-0.41, 4.4, 15.77], [0.41, 8.31, 16.35], [2.76, 6.65, 16.84], [-4.14, 5.85, 17.43], [-2.76, 3.91, 17.43], [-0.56, 3.32, 18.23], [1.79, 8.31, 18.29], [-1.79, 5.78, 19.09], [-0.41, 1.08, 19.09], [-4.29, 4.99, 19.67], [-1.94, 3.32, 20.17], [0.56, 9.17, 20.75], [1.94, 7.23, 20.75], [4.14, 6.65, 21.55], [-2.92, 4.99, 21.62], [-1.79, 2.46, 22.41], [-0.41, 4.4, 22.41], [0.41, 8.31, 23.0], [2.76, 6.65, 23.49], [-4.14, 5.85, 24.08], [-2.76, 3.91, 24.08], [-0.56, 3.33, 24.87], [1.8, 8.3, 24.92], [-1.8, 5.79, 25.72], [-0.41, 1.06, 25.76], [-4.27, 5.04, 26.32], [-1.93, 3.31, 26.8], [0.57, 9.2, 27.33], [1.9, 7.16, 27.43], [4.13, 6.7, 28.2], [-2.89, 4.92, 28.25], [-1.83, 2.4, 29.09], [-0.49, 4.4, 28.93], [0.63, 8.2, 29.45], [3.81, 6.89, 48.69], [-1.08, 7.96, 47.89], [-6.03, 11.14, 47.86], [1.47, 3.47, 49.11], [0.46, 6.73, 46.37], [0.86, 4.16, 46.71], [2.87, 7.7, 46.42], [-4.11, 10.27, 46.35], [1.67, 3.51, 44.29], [-5.32, 10.93, 44.2], [-0.65, 7.58, 44.19], [3.95, 6.81, 44.18], [-4.25, 10.11, 42.05], [2.91, 7.59, 42.01], [0.54, 4.28, 42.02], [0.5, 6.86, 41.98], [4.03, 6.86, 39.85], [-0.61, 7.59, 39.81], [-5.33, 10.93, 39.81], [1.63, 3.46, 39.78], [0.45, 6.79, 37.65], [0.56, 4.27, 37.61], [2.9, 7.6, 37.61], [-4.2, 10.18, 37.58], [1.69, 3.52, 35.45], [-5.31, 10.89, 35.4], [-0.63, 7.59, 35.37], [4.02, 6.75, 35.41], [-4.42, 10.24, 33.0], [2.85, 7.63, 33.37], [0.5, 4.13, 33.2], [0.51, 6.73, 33.12], [3.71, 7.19, 30.88], [-6.96, 6.71, 30.11], [-3.35, 10.49, 30.48], [1.87, 4.08, 30.89], [-3.24, 6.89, 48.69], [-8.13, 7.96, 47.89], [-3.68, 4.49, 47.86], [-0.88, 10.12, 49.11], [-6.59, 6.73, 46.37], [-1.49, 10.81, 46.71], [-4.18, 7.7, 46.42], [-1.76, 3.62, 46.35], [-0.68, 10.16, 44.29], [-2.97, 4.28, 44.2], [-7.7, 7.58, 44.19], [-3.11, 6.81, 44.18], [-1.9, 3.46, 42.05], [-4.14, 7.59, 42.01], [-1.81, 10.93, 42.02], [-6.55, 6.86, 41.98], [-3.02, 6.86, 39.85], [-7.66, 7.59, 39.81], [-2.98, 4.28, 39.81], [-0.73, 10.11, 39.78], [-6.6, 6.79, 37.65], [-1.79, 10.92, 37.61], [-4.16, 7.6, 37.61], [-1.85, 3.53, 37.58], [-0.66, 10.18, 35.5], [-2.94, 4.27, 35.4], [-7.64, 7.6, 35.37], [-3.09, 6.79, 35.4], [-1.95, 3.45, 33.22], [-4.33, 7.74, 33.42], [-2.04, 11.08, 33.46], [-6.73, 6.98, 32.99], [-3.15, 6.56, 31.5], [-0.8, 7.14, 30.84], [-2.93, 4.0, 30.69], [-0.69, 9.84, 31.56]], "largest_force_eV_per_A": 0.043}, "notes_on_the_results": {"warnings": ["Alone, the slab of RuSi has states deep in its gap, as a face that isn't fully reconstructed does. Its bare levels, the dipole and the work may therefore be far from a real surface's, and so may the line-up where the crystals hardly bond.", "The joined cell has next to no gap in r²SCAN, so the offsets depend on how the states there are filled.", "The joined cell has rearranged, moving an atom of Al in CuAlTe₂ by 2.1 Å, and another search could end elsewhere.", "The crystals have begun to react or mix, and the values include that. These atoms have lost at least half of their shortest bonds to their own crystal, and are bonded to the other: 1 Te of CuAlTe₂ (from Cu to Si), 1 Cu of CuAlTe₂ (from Te to Si) and 1 Te of CuAlTe₂ (from Al to Ru)."]}, "run_times": ["structure search with the learned potential PET-MAD and D3 (240 atoms): 546 s on 16 vCPUs (AMD EPYC).", "r²SCAN+rVV10 potentials and edges of a bulk crystal in our DFT code, 2 runs (8 atoms): 6 to 8 s each on 16 vCPUs (AMD EPYC).", "HSE06 band edges of a bulk crystal in our DFT code, 2 runs (8 atoms): 9 to 17 s each on 16 vCPUs (AMD EPYC).", "r²SCAN+rVV10 relaxation of a slab in our DFT code, 3 runs (72 to 240 atoms): 75 to 2,178 s each on 16 vCPUs (Intel Xeon).", "r²SCAN+rVV10 single point of a slab in our DFT code, 3 runs (72 to 240 atoms): 72 to 681 s each on 16 vCPUs (Intel Xeon)."]}